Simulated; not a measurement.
{"formula": "CuFeSe4", "space_group": "P2_1/c", "property": "magnetic ground state among collinear orders", "method": {"name": "r²SCAN", "program": "dft", "known_error": "On metals of V to Ni other than oxides and halides in our tests, it told rightly whether a magnet has a net moment or is an antiferromagnet in 82 of 96, made strong magnets' net moments 14% too large on average, and gave moments to 13 of 22 that have no magnetic order. Its competing phases and elements may have used any of our builds. Put on one zero, their energies agreed within 0.13 meV per atom in nine of ten, but about one magnetic run in fifty ended in another state."}, "notes": ["The moments are spins alone, and a site's is that within a sphere whose radius is about 0.4 of its atom's shortest bond.", "Plain r²SCAN's moments in the antiferromagnetic metals that we tested were about right where the measured ones are large, but 1 to 2 μB too high where those are about 2 μB or less. Plain r²SCAN also gives moments, small or large, to many metals that have no magnetic order.", "Without a U, r²SCAN can turn an insulating sulfide or selenide with moments into a metal, as r²SCAN did GaV₄S₈ in our tests, though most such metals had no gap in HSE06 either."], "caution": "Some of these results are doubtful; see the notes after them.", "structure": {"cell": {"a": 6.18, "b": 6.101, "c": 6.124, "beta": 90.17}, "sites": [["Cu", "2a", 0, 0, 0], ["Fe", "2d", 0.5, 0, 0.5], ["Se", "4e", 0.1117, 0.1106, 0.3891], ["Se", "4e", 0.3965, 0.6194, 0.383]], "relaxed_in": "r²SCAN", "starting_structure": "a guess, made by putting other elements into another crystal's structure, and relaxing or resizing it with learned potentials"}, "values": {"magnetic_order": "antiferromagnetic", "kind_of_order_is_decided_in_this_method": true, "net_moment_μB_per_formula_unit": 0.0, "site_moments_μB": {"Fe": [3.2, -3.2]}, "list_of_orders": [{"order": "the ground state's order (spins opposed in all of the Fe–Fe pairs at 4.32 Å and none at 6.18 Å)", "energy_meV_per_magnetic_atom": -93}, {"order": "spins opposed in all of the Fe–Fe pairs at 4.32 Å and all at 6.18 Å", "energy_meV_per_magnetic_atom": -39}, {"order": "parallel spins", "energy_meV_per_magnetic_atom": 0}, {"order": "spins opposed in half of the Fe–Fe pairs at 4.32 Å and none at 6.18 Å", "energy_meV_per_magnetic_atom": 28}]}, "ground_state": {"method": "r²SCAN", "program": "dft", "energy_above_hull_meV_per_atom": 52}, "notes_on_the_results": {"notes": ["By their coarse meshes of k-points, the list's energies can be several meV off.", "Spins are opposed in all of the Fe–Fe pairs at 4.32 Å and in none at 6.10 Å. The spins form alternating (001) layers, 3.1 Å apart.", "This is the lowest state found from 24 collinear starts. The list's distances and energies, per Fe, are from rougher runs with fewer k-points, on one structure close to the final one. With the two compared states relaxed and with the full k-points, this state lies 71 meV per Fe below parallel spins. The list leaves out further states, from +49 up."]}}